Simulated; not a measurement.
{"film": "amorphous Ga–Zn oxide (Ga:Zn = 1:2)", "defect": "an oxygen vacancy", "series": "Oxygen vacancies in amorphous Ga–Zn oxide (Ga:Zn = 1:2), from site to site", "method": "Plane-wave PAW DFT in our DFT code, at the one k-point (¼, ¼, ¼) and at the film's own fixed lattice. r²SCAN found the structures, with the middle of a smooth cutoff at 330 eV in the searches and then at 540 eV. HSE06, DD-PBE0 and HISS are single points at those structures, at 510 eV. DD-PBE0 has 1/ε∞ = 0.302 of exact exchange, by the film's calculated ε∞, and HISS is a double range-separated hybrid. An even number of electrons was relaxed without spin, and then tested for a lower magnetic state in r²SCAN, but in the hybrids only at saddles with a narrow gap. \"HSE06, relaxed\" is no single point, but has each structure converged again in HSE06. At each charge DFT relaxed starting structures about the site, and for a full shell that stayed there a learned potential proposed more. The lowest form at the site was taken, which needn't be the lowest in the cell. Where hops were searched, it then settled, step by step, into any lower minimum that it reaches with its electrons kept, either over less than 0.2 eV or, if that minimum is no hop away, by a way no higher than its lowest hop. Values are for the settled form unless they say otherwise. A vacancy lies at that O site of the perfect film which is left over when all O are matched to those by the least movement, so it can move while trapped electrons stay on some of the same metals. An ionised one often settles at another site, and its main level then includes that move. Annealing, which wasn't done, would let an ionised one find lower sites and the glass close up further about it, and so raise its levels. A hop moves an O or H by over 1.5 Å to another site, or changes what an H is bonded to. It keeps any trapped electrons at every minimum and saddle on its way, and in r²SCAN has a barrier back of at least 0.15 eV. Its barrier is r²SCAN's highest saddle over the start, with no zero-point energy or correction for images. Where it has several, those within 0.1 eV of that one were tested too, and some lower ones, as where its prefactor is large. Its rate adds the waiting time over any of them that lengthens the wait by a quarter or more in some method. An untested one may still be the slowest. A rate is along that one way, and counts no time in any minimum but the start. A hop's end may fall further. A single hop may be undone, so these aren't the activation energies of diffusion. Climbing-image nudged elastic bands (NEBs) ran towards the likeliest neighbouring minima. A saddle was sought at each hump, and any that converged was relaxed down both sides, until saddles, or NEBs with no hump, joined the two ends, or a few rounds had run. The lowest hops found are given, with each sort of end in turn. Rates are from harmonic transition-state theory with quantum modes and no thermal expansion, times Skodje and Truhlar's tunnelling factor for a parabolic barrier. A prefactor is one saddle's rate divided by exp(−barrier/kT), so it includes the zero-point energy, which the barrier leaves out. Every method's rate has r²SCAN's prefactor, in which any other mode within 15 cm⁻¹ of zero counts as 15. The modes are the whole cell's, at the lower cutoff. Structures and charges are r²SCAN's. In, Ga and Zn count as bonded to O within 2.65, 2.35 and 2.5 Å, and to H within 2.45, 2.2 and 2.25. A bond to O is broken or made if it passes that by 0.15 Å on both sides. Coordinates are in Å from the O, the vacant site, the H or the middle of two H.", "film's_making": "The film is modelled by 7 cubic, periodic and stoichiometric cells of 156 atoms, with no surface and no hydrogen of their own. A learned potential cooled each from a melt, at 30 K/ps from 1,900 to 700 K, at no pressure. Most compositions were cooled more slowly, but those like this one then tend to crystallise. 1 more of this film's cells was dropped for beginning to crystallise. r²SCAN relaxed the cells to zero pressure, though a cube keeps a shear stress of about 1 GPa, and aged them: it put a vacancy (neutral, and +2) or a proton at each O, or a hydride beside each metal atom, relaxed, undid that and relaxed again, and kept any form that was over 0.04 eV lower with no O–O or metal–metal bond. A wider search can still find lower ones. A sputtered or ALD film isn't made so, and its structure may differ.", "known_errors": "At 34 sites r²SCAN's search was repeated with twice the effort and another seed. Of their 50 lowest barriers, 37 stayed within 0.05 eV. The rest moved by a median of 24%, and three several-fold, mostly as the defect began in another form. At the full cutoff and with opposite finite differences, 12 hops' r²SCAN prefactors moved by 0.08 of a decade (root mean square; 20%), but the harmonic approximation itself wasn't tested. Converged again in cells eight times as large, in r²SCAN at the lower cutoff, 61 barriers moved by 0.10 eV (root mean square; 12% of their mean), and most where the defect rearranges the film widely. Nine more had saddles whose filled level lay over r²SCAN's conduction edge or within 0.3 eV of it, and at least four of those ionised. Even with their electrons kept at the defect, the nine fell by 25% on average (17% in HSE06 at those structures), and two by over 75%. At the same structures, 31 r²SCAN barriers differed in VASP by 0.05 eV (root mean square; 6%). Against the RPA at the same structures, 36 barriers of defects with H were on average 12% lower in r²SCAN, and 7 to 8% in HSE06 and DD-PBE0, while HISS's scattered by 12%. For 24 of bare vacancies, the root mean square difference was 5% in HSE06 and DD-PBE0, 10% in r²SCAN and 14% in HISS. ", "lab_check": "We found no measured barrier or rate that is known to be this defect's, so these values are unchecked. Models of films' anneals and transistors' drift that were built on like calculations have missed their tests against measurements.", "cell": {"atoms": "Ga24 Zn48 O84", "side_Å": 12.54, "film's_density_g/cm³": 5.14}, "site": "cell 6, site 147 (GaZn2), an O that was chosen at random, apart from its cell's others", "charges": [{"charge": "+2", "start": {"vacant_O_site_in_the_perfect_film": {"its_metals_(and_how_many_O_each_has)": "Ga at 1.81 Å (4 O), Zn at 1.94 Å (4 O), Zn at 1.96 Å (4 O)", "Bader_charge_e": -1.3, "electron's_potential_energy_over_the_mean_at_O_eV": 0.15}}, "search": "14 relaxations at neighbouring places, 34 NEBs and 26 saddles", "hops": [{"hop": "the vacancy moves", "saddles_on_the_way": 2, "at_the_highest": "a rearrangement on the way", "film's_change": {"furthest_move": "O by 1.81 Å", "move_over_0.5_Å": "5 O, 1 Ga and 2 Zn", "bonds_broken": "2 Ga–O and 3 Zn–O", "bonds_made": "2 Ga–O and 2 Zn–O"}, "saddle": {"its_unstable_mode_moves_most": "Ga", "moving_O's_metals": "Ga at 1.84 Å (4 O), Zn at 1.97 Å (4 O), Zn at 2.02 Å (4 O)", "atoms_within_3.5_Å_of_the_moving_O_xyz": "O 0.00 0.00 0.00; Ga -0.60 -1.72 -0.28; Zn 1.87 0.03 0.60; Zn -0.81 0.89 1.62; Zn -0.03 1.08 -2.53; O 1.11 1.19 2.31; O -0.32 -2.09 -2.09; O -2.87 -0.46 -1.34; O -1.23 2.74 1.13; O 0.33 -3.16 0.53; O 2.14 -1.38 2.03; Zn -0.57 3.17 -0.53; O -2.14 -2.41 0.48; O -1.61 2.16 -1.87; O 3.33 -0.25 -0.68", "imaginary_wavenumber_cm⁻¹": 115}, "end": {"metals_about_the_emptied_site": "GaZn2"}, "end_over_the_start_eV": {"r²SCAN": 0.02, "HSE06": 0.0, "DD-PBE0": -0.05, "HISS": -0.2, "HSE06, relaxed": 0.0}, "barrier_eV": {"r²SCAN": 0.62, "HSE06": 0.64, "DD-PBE0": 0.65, "HISS": 0.64, "HSE06, relaxed": 0.64}, "barrier's_range_across_methods": {"eV": 0.03, "percent_of_their_mean": 5}, "zero-point_change_eV": 0.0, "rates": {"100 °C": {"prefactor_THz": 7.5, "log10_of_the_rate_per_second": {"r²SCAN": 4.6, "HSE06": 4.2, "DD-PBE0": 4.1, "HISS": 4.2, "HSE06, relaxed": 4.2}, "range_in_decades": 0.4}, "250 °C": {"prefactor_THz": 8.0, "log10_of_the_rate_per_second": {"r²SCAN": 7.0, "HSE06": 6.7, "DD-PBE0": 6.7, "HISS": 6.7, "HSE06, relaxed": 6.7}, "range_in_decades": 0.3}, "400 °C": {"prefactor_THz": 8.3, "log10_of_the_rate_per_second": {"r²SCAN": 8.3, "HSE06": 8.1, "DD-PBE0": 8.1, "HISS": 8.1, "HSE06, relaxed": 8.1}, "range_in_decades": 0.2}}}, {"hop": "the vacancy moves", "saddles_on_the_way": 3, "at_the_highest": "a rearrangement on the way", "film's_change": {"furthest_move": "O by 3.01 Å", "move_over_0.5_Å": "3 O, 2 Zn and 2 Ga", "bonds_broken": "2 Ga–O and 6 Zn–O", "bonds_made": "2 Ga–O and 4 Zn–O"}, "saddle": {"its_unstable_mode_moves_most": "Ga", "moving_O's_metals": "Ga at 1.75 Å (3 O), Ga at 1.91 Å (4 O)", "atoms_within_3.5_Å_of_the_moving_O_xyz": "O 0.00 0.00 0.00; Ga -0.98 -0.48 -1.37; Ga 1.09 1.54 0.30; Ga 0.43 -2.00 1.32; O 0.43 1.79 2.04; O 2.08 -1.81 0.66; O -0.56 -1.35 2.64; O 2.77 1.19 -0.45; O -0.83 0.30 -3.05; O -0.38 -3.17 0.17; Zn -0.29 0.44 3.22; O 0.61 3.25 -0.29; O -2.27 -1.60 -1.84; Zn 2.46 -1.97 -1.25; Zn -1.80 2.34 1.82", "imaginary_wavenumber_cm⁻¹": 114}, "end": {"metals_about_the_emptied_site": "GaZn3"}, "end_over_the_start_eV": {"r²SCAN": 0.54, "HSE06": 0.56, "DD-PBE0": 0.51, "HISS": 0.46, "HSE06, relaxed": 0.56}, "barrier_eV": {"r²SCAN": 1.39, "HSE06": 1.45, "DD-PBE0": 1.45, "HISS": 1.43, "HSE06, relaxed": 1.45}, "barrier's_range_across_methods": {"eV": 0.06, "percent_of_their_mean": 5}, "zero-point_change_eV": 0.02, "other_saddles_that_slow_it": [{"over_r²SCAN's_highest_eV": {"r²SCAN": -0.07, "HSE06": -0.11, "DD-PBE0": -0.15, "HISS": -0.27}, "imaginary_wavenumber_cm⁻¹": 65, "zero-point_change_eV": 0.05, "prefactor_THz": {"100 °C": 31.0, "250 °C": 49.0, "400 °C": 59.0}}, {"over_r²SCAN's_highest_eV": {"r²SCAN": -0.22, "HSE06": -0.21, "DD-PBE0": -0.21, "HISS": -0.11}, "imaginary_wavenumber_cm⁻¹": 140, "zero-point_change_eV": -0.02, "prefactor_THz": {"100 °C": 45.0, "250 °C": 45.0, "400 °C": 45.0}}], "rates": {"100 °C": {"prefactor_THz": 79.0, "log10_of_the_rate_per_second": {"r²SCAN": -5.0, "HSE06": -5.7, "DD-PBE0": -5.7, "HISS": -5.4, "HSE06, relaxed": -5.7}, "range_in_decades": 0.8}, "250 °C": {"prefactor_THz": 100.0, "log10_of_the_rate_per_second": {"r²SCAN": 0.5, "HSE06": 0.0, "DD-PBE0": 0.0, "HISS": 0.2, "HSE06, relaxed": 0.0}, "range_in_decades": 0.5}, "400 °C": {"prefactor_THz": 110.0, "log10_of_the_rate_per_second": {"r²SCAN": 3.5, "HSE06": 3.1, "DD-PBE0": 3.1, "HISS": 3.2, "HSE06, relaxed": 3.1}, "range_in_decades": 0.4}}, "notes": ["Its rates count the other saddles given too, while the barrier and the prefactor beside them are those of r²SCAN's highest alone. A height over it is from single points at both saddles, as the search left them, with spin tested only at a narrow gap. Relaxed HSE06 takes HSE06's."]}, {"hop": "the vacancy moves", "saddles_on_the_way": 2, "at_the_highest": "a rearrangement on the way", "film's_change": {"furthest_move": "O by 1.62 Å", "move_over_0.5_Å": "6 O, 3 Ga and 4 Zn", "bonds_broken": "2 Ga–O and 4 Zn–O", "bonds_made": "2 Ga–O and 6 Zn–O"}, "saddle": {"its_unstable_mode_moves_most": "Ga", "moving_O's_metals": "Ga at 1.81 Å (4 O), Zn at 1.91 Å (4 O)", "atoms_within_3.5_Å_of_the_moving_O_xyz": "O 0.00 0.00 0.00; Ga 0.83 1.02 -1.24; Zn -0.64 -0.11 1.80; Ga 0.04 -2.54 0.22; O -0.98 -2.04 1.59; Zn -2.33 1.49 0.13; O -2.16 1.01 -1.73; O 1.66 -2.47 -0.56; O 2.56 0.46 -1.75; O 0.52 2.88 -1.24; O -2.66 0.39 1.71", "imaginary_wavenumber_cm⁻¹": 123}, "end": {"metals_about_the_emptied_site": "GaZn2"}, "end_over_the_start_eV": {"r²SCAN": 1.78, "HSE06": 1.88, "DD-PBE0": 1.88, "HISS": 1.95, "HSE06, relaxed": 1.87}, "barrier_eV": {"r²SCAN": 2.06, "HSE06": 2.21, "DD-PBE0": 2.25, "HISS": 2.39, "HSE06, relaxed": 2.2}, "barrier's_range_across_methods": {"eV": 0.33, "percent_of_their_mean": 15}, "zero-point_change_eV": -0.02, "rates": {"100 °C": {"prefactor_THz": 8.2, "log10_of_the_rate_per_second": {"r²SCAN": -15.0, "HSE06": -16.9, "DD-PBE0": -17.4, "HISS": -19.4, "HSE06, relaxed": -16.8}, "range_in_decades": 4.4}, "250 °C": {"prefactor_THz": 7.8, "log10_of_the_rate_per_second": {"r²SCAN": -7.0, "HSE06": -8.4, "DD-PBE0": -8.8, "HISS": -10.2, "HSE06, relaxed": -8.3}, "range_in_decades": 3.2}, "400 °C": {"prefactor_THz": 7.6, "log10_of_the_rate_per_second": {"r²SCAN": -2.6, "HSE06": -3.7, "DD-PBE0": -3.9, "HISS": -5.0, "HSE06, relaxed": -3.6}, "range_in_decades": 2.5}}}]}, {"charge": "0", "start": {"vacant_O_site_in_the_perfect_film": {"its_metals_(and_how_many_O_each_has)": "Ga at 1.81 Å (4 O), Zn at 1.94 Å (4 O), Zn at 1.96 Å (4 O)", "Bader_charge_e": -1.3, "electron's_potential_energy_over_the_mean_at_O_eV": 0.15}, "trapped_electrons": {"of_the_highest_filled_level": "Ga with 3 O has 16% (and gains 0.71 e), Zn with 3 O has 14% (and gains 0.41 e)", "closest_of_those_metals": "Ga–Zn at 2.47 Å, against 3.24 in the perfect film"}}, "search": "15 relaxations at neighbouring places, 16 NEBs and 16 saddles", "ionising": "It can give electrons to the conduction band. In r²SCAN the lowest such way found has its top 1.23 eV over the start. That is only an upper bound, and has no rate, since the band lies well over its true edge at this k-point.", "hops": [{"hop": "the vacancy moves", "saddles_on_the_way": 1, "at_the_highest": "a rearrangement on the way", "film's_change": {"furthest_move": "O by 2.94 Å", "move_over_0.5_Å": "1 O and 1 Zn", "bonds_broken": "1 Ga–O and 1 Zn–O", "bonds_made": "1 Ga–O and 1 Zn–O"}, "saddle": {"its_unstable_mode_moves_most": "Zn", "moving_O's_metals": "Ga at 1.84 Å (4 O), Ga at 1.95 Å (4 O), Zn at 1.95 Å (3 O)", "atoms_within_3.5_Å_of_the_moving_O_xyz": "O 0.00 0.00 0.00; Ga -0.82 -1.27 1.05; Ga 1.88 -0.41 -0.27; Zn 0.37 1.90 0.19; O 1.44 -2.11 -0.92; Zn 0.91 -1.10 -2.53; O -0.83 -0.31 -2.80; O 0.53 -2.19 1.93; O -1.41 -0.45 2.63; O -1.62 -2.56 -0.01; Zn -2.50 -0.08 -1.87; O -0.40 2.56 1.88; O 2.51 -0.01 -2.06; O -0.63 3.02 -1.10; Zn 1.50 1.79 2.37; Zn -0.74 1.78 -2.85; Zn -0.05 -3.31 -1.04", "imaginary_wavenumber_cm⁻¹": 40}, "end": {"trapped_electrons": {"of_the_highest_filled_level": "Zn with 3 O has 17% (and gains 0.48 e), Zn with 3 O has 12% (and gains 0.29 e), Ga with 4 O has 12% (and gains 0.46 e)", "closest_of_those_metals": "Zn–Zn at 2.53 Å, against 3.15 in the perfect film"}, "metals_about_the_emptied_site": "GaZn2"}, "end_over_the_start_eV": {"r²SCAN": -0.15, "HSE06": -0.14, "DD-PBE0": -0.12, "HISS": -0.09, "HSE06, relaxed": -0.14}, "barrier_eV": {"r²SCAN": 1.23, "HSE06": 1.29, "DD-PBE0": 1.36, "HISS": 1.49}, "barrier's_range_across_methods": {"eV": 0.26, "percent_of_their_mean": 20}, "zero-point_change_eV": -0.02, "rates": {"100 °C": {"prefactor_THz": 5.2, "log10_of_the_rate_per_second": {"HSE06": -4.8, "DD-PBE0": -5.6, "HISS": -7.4}, "range_in_decades": 2.7}, "250 °C": {"prefactor_THz": 5.1, "log10_of_the_rate_per_second": {"HSE06": 0.2, "DD-PBE0": -0.4, "HISS": -1.7}, "range_in_decades": 1.9}, "400 °C": {"prefactor_THz": 5.0, "log10_of_the_rate_per_second": {"HSE06": 3.0, "DD-PBE0": 2.5, "HISS": 1.5}, "range_in_decades": 1.5}}, "notes": ["At the saddle, in r²SCAN, the highest filled level lies over the conduction edge or within 0.3 eV of it, so in a larger cell the band may take its electrons.", "At the saddle, a run in relaxed HSE06 failed."]}, {"hop": "the vacancy moves", "saddles_on_the_way": 1, "film's_change": {"furthest_move": "O by 3.31 Å", "move_over_0.5_Å": "4 O, 1 Ga and 5 Zn", "bonds_broken": "6 Zn–O", "bonds_made": "1 Ga–O and 8 Zn–O"}, "saddle": {"its_unstable_mode_moves_most": "O", "moving_O's_metals": "Ga at 1.85 Å (3 O), Zn at 1.96 Å (4 O), Zn at 1.98 Å (4 O)", "atoms_within_3.5_Å_of_the_moving_O_xyz": "O 0.00 0.00 0.00; Ga 1.38 0.15 -1.22; Zn 0.19 1.18 1.55; Zn -1.44 1.14 -0.74; Ga -2.05 -1.69 0.19; O -1.56 2.05 1.01; O 2.71 -0.76 -0.21; O -2.71 -0.28 -0.75; O -0.64 -2.71 0.83; Zn -0.54 -1.71 2.57; O 0.15 0.07 3.16; O -2.37 -1.01 1.92; O 1.53 -0.78 -2.90", "imaginary_wavenumber_cm⁻¹": 62}, "end": {"trapped_electrons": {"of_the_highest_filled_level": "Zn with 3 O has 24% (and gains 0.58 e), Zn with 3 O has 22% (and gains 0.49 e)", "closest_of_those_metals": "Zn–Zn at 2.34 Å, against 2.87 in the perfect film"}, "metals_about_the_emptied_site": "Ga2Zn2"}, "end_over_the_start_eV": {"r²SCAN": -0.32, "HSE06": -0.27, "DD-PBE0": -0.25, "HISS": -0.2, "HSE06, relaxed": -0.3}, "barrier_eV": {"r²SCAN": 1.71, "HSE06": 1.97, "DD-PBE0": 2.11, "HISS": 2.32, "HSE06, relaxed": 2.01}, "barrier's_range_across_methods": {"eV": 0.61, "percent_of_their_mean": 30}, "zero-point_change_eV": -0.05, "rates": {"100 °C": {"prefactor_THz": 190.0, "log10_of_the_rate_per_second": {"HSE06": -12.3, "DD-PBE0": -14.3, "HISS": -17.1}, "range_in_decades": 4.8}, "250 °C": {"prefactor_THz": 170.0, "log10_of_the_rate_per_second": {"HSE06": -4.8, "DD-PBE0": -6.1, "HISS": -8.2}, "range_in_decades": 3.4}, "400 °C": {"prefactor_THz": 160.0, "log10_of_the_rate_per_second": {"HSE06": -0.5, "DD-PBE0": -1.6, "HISS": -3.2}, "range_in_decades": 2.6}}, "notes": ["At the saddle, in r²SCAN and relaxed HSE06, the highest filled level lies over the conduction edge or within 0.3 eV of it, so in a larger cell the band may take its electrons."]}]}], "note_on_the_runs": "A run of rough relaxations has up to four, with the time of all and the steps of the longest.", "run_times": ["rough r²SCAN relaxations of a search, in our DFT code, 8 runs (155 atoms): 184 to 977 s each on 4 vCPUs (AMD EPYC, Intel Xeon).", "rough r²SCAN bands, with their saddles and descents, in our DFT code, 27 runs (155 atoms): 207 to 2,721 s each on 8 vCPUs (AMD EPYC, Intel Xeon).", "rough r²SCAN bands, with their saddles and descents, in our DFT code, 23 runs (155 atoms): 265 to 4,086 s each on 4 vCPUs (AMD EPYC, Intel Xeon).", "r²SCAN saddle search and single point, in our DFT code, 5 runs (155 atoms): 198 to 448 s each on 8 vCPUs (AMD EPYC, Intel Xeon).", "single points in HSE06, DD-PBE0, HISS, with the search for lower states, in our DFT code, 10 runs (155 atoms): 38 to 136 s each on one H100.", "HSE06 saddle search and single point, in our DFT code, 4 runs (155 atoms): 23 to 34 s each on one H100.", "r²SCAN relaxation and single point, in our DFT code, 5 runs (155 atoms): 150 to 227 s each on 8 vCPUs (AMD EPYC, Intel Xeon).", "HSE06 relaxation and single point, in our DFT code, 5 runs (155 atoms): 21 to 39 s each on one H100.", "the whole cell's rough r²SCAN force constants, by finite differences, in our DFT code, 9 runs (155 atoms): 145 to 194 s each on one H100.", "single points in r²SCAN, HSE06, DD-PBE0, HISS, with the search for lower states, in our DFT code, 3 runs (155 atoms): 37 to 52 s each on one H100."]}